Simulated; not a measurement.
{"material": "P-3m1 Ta₂C(01-11) on F-43m GaAs(110)", "family": "metals on semiconductors and insulators", "design": {"substrate": "GaAs", "film": "Ta2C", "fit": 1}, "method": "One abrupt interface between two stoichiometric slabs in vacuum, at 0 K, with the film strained to the substrate. Indices are on the axes of each space group's standard setting. Each crystal was relaxed beforehand in r²SCAN+rVV10 in VASP. The learned potential PET-MAD ranked its faces and endings, and with D3 chose the arrangement, and but for magnetic metals and some other magnets set the film's thinning and inner displacements and each slab's far face, which DFT holds as they are. r²SCAN+rVV10 in our DFT code (PAW, 480 eV, dipole correction) relaxed up to 6 Å on each side of the interface, and the same atoms of each slab alone, for up to three pairs of endings. The values are those of the pair with the highest work of separation less the cost of its two cuts, which is the potential's less what the bare slabs gain in DFT. Band edges are those of the unstrained bulk crystals in HSE06, plus any spin–orbit shift from r²SCAN in VASP, lined up by the atoms' potentials in each slab's middle, and followed to the interface along any field there.", "check_against_measurements": {"summary": "The barriers were compared with published measurements on 249 pairs, whatever face was measured and with a pair's two barriers related by its measured gap, and were 0.45 eV off for electrons and 0.53 for holes (root mean square), with the largest misses on wide gaps. Their differences between two substrates under one metal beat predicting none, though for electrons only narrowly without the gaps of over 5 eV, but those between two metals on one substrate didn't: they were 0.44 eV off against 0.38, though 70% of those measured at 0.2 eV or more had the right sign. The works were compared with those of 62 pairs, mostly from liquid drops on ceramics or glass and then raised by 28% (the median by which the solid metals' calculated surface energies exceed their liquids' measured surface tensions), and were 0.76 J/m² too high on average, most of all on nitrides, SiC and diamond, and their differences were worse than predicting none (1.04 against 0.54 J/m²). The dipole is unchecked. Where two metals' barriers were calculated to differ by 0.65 eV or more, the measured difference was typically a third of that, so a ranking of metals is the calculation's, and may not hold in real contacts. The 25 electron barriers that were calculated at 0.6 eV or less, with 1.5 eV or more for holes, were 0.5 eV too low on average. About a fifth of the library was added after this comparison: most of its magnets, ordered alloys and semimetals, every crystal of over 24 atoms, and those with Pr, Nd or a noble gas. Eleven electron barriers with those metals, seven of them Cr's, were then 0.77 eV off, or 0.43 without Cr on BN, which was 2.2 eV too low. Three more were stopped unfinished.", "properties": {"electron barrier": {"bar": "missed, with an error in a change of substrate of 0.63 eV, against a bar of 0.40 and 1.31 for predicting no change", "least_change_taken_as_resolved": "0.65 eV"}, "hole barrier": {"bar": "missed, with an error in a change of substrate of 0.80 eV, against a bar of 0.40 and 1.71 for predicting no change", "least_change_taken_as_resolved": "0.8 eV"}}, "failed": {"a barrier's change between two metals on one substrate": "an error of 0.44 eV, against a bar of 0.40 and 0.38 for predicting no change", "work of separation": "an error in a change of 1.04 J/m², against a bar of 0.45 and 0.54 for predicting no change"}}, "known_limit": "Against measurements of liquid metals on crystals with a gap, this method's works of separation did worse than predicting no change. They are those of ideal, clean faces, and can be many times the measured ones, above all on diamond, SiC and nitrides. Our DFT code often warns that a k-mesh, which is shifted off Γ, lacks the crystal's symmetry. For 107 bulk crystals with that warning, the HSE06 gaps were within 0.1 eV of VASP's. Its effect on the slabs is untested.", "warnings": ["Nothing tests how far the two crystals would react in time, or whether this interface could be grown. Other faces, endings or oxygen contents can give very different values."], "caution": "Some of these results are doubtful; see the notes after them.", "substrate": {"formula": "GaAs", "space_group": "F-43m", "lattice_lengths_A": [5.65, 5.65, 5.65], "face": "(110)", "cells_in_the_ending": 1, "outer_planes_before_relaxing": "GaAs, GaAs at 2.0 Å", "on_the_relaxed_bare_face": "each element's outermost atom lies at a depth of 0.0 Å for As and 0.7 Å for Ga", "hse06_gap_eV": 1.31, "r2scan_rvv10_gap_without_spin_orbit_coupling_eV": 1.02, "spin_orbit_coupling_included": true, "bare_ionisation_energy_eV": 5.17, "bare_electron_affinity_eV": 3.86}, "film": {"formula": "Ta2C", "space_group": "P-3m1", "lattice_lengths_A": [3.103, 3.103, 4.935], "face": "(01-11)", "cells_in_the_ending": 1, "outer_planes_before_relaxing": "TaC, Ta at 0.4 Å, TaC at 2.5 Å, Ta at 2.7 Å", "on_the_relaxed_bare_face": "each element's outermost atom lies at a depth of 0.0 Å for C and 0.1 Å for Ta", "note": "The lattice lengths are the unstrained crystal's, and the bare levels the strained film's.", "bare_work_function_eV": 4.56}, "fit": "5 cells of Ta₂C(01-11) on 4 of GaAs(110), with [5-1-4-3] along [1-1-1], in 90.3 Å² and 171 atoms; the film is strained by +3.0% and +0.5% in the plane and −0.9% along its normal", "values": {"electron_barrier_eV": 0.33, "hole_barrier_eV": 0.98, "work_of_separation_J_per_m2": 2.05, "shortest_distance_across_A": 2.26, "interface_dipole_eV": 0.37}, "standard_errors": {}, "definitions": {"electron_barrier_eV": "The substrate's conduction edge less the Fermi level.", "hole_barrier_eV": "The Fermi level less the substrate's valence edge.", "work_of_separation_J_per_m2": "The energy to part the interface into two relaxed slabs, with the film still strained.", "shortest_distance_across_A": "The shortest distance between an atom of the substrate and one of the film.", "interface_dipole_eV": "How far joining raises the film's levels against the substrate's, from where a common vacuum level puts them."}, "search": ["the learned potential PET-MAD, with D3's dispersion, relaxed 32 placings, and has a work of separation of 2.04 J/m² for this one", "GaAs ends, before relaxing and in one cell of its face, in GaAs, GaAs at 2.0 Å", "Ta₂C ends, before relaxing and in one cell of its face, in TaC, Ta at 0.4 Å, TaC at 2.5 Å, Ta at 2.7 Å"], "other_endings": [], "bonding": "shortest distance across 2.26 Å (C–Ga, the film's atom first); contacts within 1.17 times their covalent radii and 0.7 Å of both atoms' shortest: C–Ga 2.2 per nm² at 2.26 Å, Ta–As 13.3 per nm² at 2.52–2.83 Å, Ta–Ga 8.9 per nm² at 2.53–2.99 Å", "structure": {"cell_A": [[7.99, 5.65, 0.0], [-7.99, 5.65, 0.0], [0.0, 0.0, 48.0]], "symbols": "Ga As Ga As Ga As Ga As Ga As Ga As Ga As Ga As Ga As Ga As Ga As Ga As Ga As Ga As Ga As Ga As Ga As Ga As Ga As Ga As Ga As Ga As Ga As Ga As Ga As Ga As Ga As Ga As Ga As Ga As Ga As Ga As Ga As Ga As Ga As Ga As Ga As Ga As Ga As Ga As Ga As Ga As Ga As Ga As Ga As Ga As Ga As Ga As Ta C Ta Ta C Ta Ta C Ta Ta C Ta Ta C Ta Ta C Ta Ta C Ta Ta C Ta Ta C Ta Ta C Ta Ta C Ta Ta C Ta Ta C Ta Ta C Ta Ta C Ta Ta C Ta Ta C Ta Ta C Ta Ta C Ta Ta C Ta Ta C Ta Ta C Ta Ta C Ta Ta C Ta Ta C Ta", "substrate_atoms": 96, "positions_from_the_learned_potential_A": [[-2.0, 8.07, 7.72], [-4.0, 6.88, 7.05], [-4.0, 5.66, 9.21], [5.99, 4.25, 9.31], [-2.0, 8.46, 11.3], [-4.0, 7.04, 11.27], [-3.99, 5.65, 13.28], [5.99, 4.24, 13.28], [-2.0, 8.47, 15.28], [-3.99, 7.06, 15.28], [-3.99, 5.65, 17.28], [5.99, 4.24, 17.28], [-2.0, 8.47, 19.28], [-3.99, 7.06, 19.28], [-3.99, 5.65, 21.27], [5.99, 4.24, 21.27], [-2.0, 8.47, 23.27], [-3.99, 7.06, 23.27], [-4.02, 5.61, 25.18], [-2.0, 9.89, 25.32], [-2.0, 8.42, 27.29], [-4.05, 7.11, 27.08], [-3.98, 5.82, 29.03], [-2.0, 8.77, 29.7], [1.99, 2.42, 7.72], [-0.01, 1.23, 7.05], [-0.0, 0.01, 9.21], [1.99, 4.25, 9.31], [2.0, 2.81, 11.3], [-0.0, 1.39, 11.27], [0.0, 0.0, 13.28], [2.0, 4.24, 13.28], [2.0, 2.82, 15.28], [-0.0, 1.41, 15.28], [0.0, 0.0, 17.28], [2.0, 4.24, 17.28], [2.0, 2.82, 19.28], [0.0, 1.41, 19.28], [-0.0, 0.0, 21.27], [2.0, 4.24, 21.27], [2.0, 2.82, 23.27], [-0.0, 1.41, 23.27], [7.98, 5.64, 25.26], [2.01, 4.22, 25.31], [1.92, 2.82, 27.32], [-0.05, 1.41, 27.26], [7.5, 5.92, 29.36], [1.72, 3.9, 29.53], [1.99, 8.07, 7.72], [-0.01, 6.88, 7.05], [-0.0, 5.66, 9.21], [-6.0, 4.25, 9.31], [2.0, 8.46, 11.3], [-0.0, 7.04, 11.27], [0.0, 5.65, 13.28], [-5.99, 4.24, 13.28], [2.0, 8.47, 15.28], [-0.0, 7.06, 15.28], [-0.0, 5.65, 17.28], [2.0, 9.89, 17.28], [2.0, 8.47, 19.28], [0.0, 7.06, 19.28], [-0.0, 5.65, 21.27], [2.0, 9.89, 21.27], [2.0, 8.47, 23.27], [0.0, 7.06, 23.27], [0.04, 5.61, 25.18], [1.99, 9.87, 25.31], [2.08, 8.49, 27.32], [0.06, 7.11, 27.09], [0.03, 5.83, 29.04], [2.28, 9.58, 29.52], [-2.0, 2.42, 7.72], [3.99, 6.88, 7.05], [3.99, 5.66, 9.21], [-2.0, 4.25, 9.31], [-2.0, 2.81, 11.3], [3.99, 7.04, 11.27], [3.99, 5.65, 13.28], [-2.0, 4.24, 13.28], [-2.0, 2.82, 15.28], [3.99, 7.06, 15.28], [3.99, 5.65, 17.28], [-2.0, 4.24, 17.28], [-2.0, 2.82, 19.28], [3.99, 7.06, 19.28], [3.99, 5.65, 21.27], [-2.0, 4.24, 21.27], [-2.0, 2.82, 23.27], [3.99, 7.06, 23.27], [4.01, 5.64, 25.26], [-1.99, 4.26, 25.28], [-2.0, 2.88, 27.28], [4.05, 7.07, 27.26], [4.48, 5.92, 29.36], [-1.99, 4.0, 29.49], [-2.01, 7.71, 40.9], [5.98, 6.27, 40.95], [4.38, 4.78, 40.64], [5.98, 6.42, 38.66], [4.38, 4.89, 38.55], [-2.01, 9.02, 38.36], [4.38, 5.13, 36.39], [-2.01, 9.25, 36.19], [-3.61, 7.71, 36.01], [-2.01, 9.46, 34.0], [-3.6, 7.93, 33.83], [4.39, 6.42, 33.72], [-3.61, 8.01, 31.66], [-5.23, 6.59, 31.5], [5.98, 5.16, 31.33], [1.19, 7.71, 40.9], [-6.8, 6.27, 40.95], [-0.42, 10.43, 40.64], [-6.8, 6.42, 38.66], [-0.41, 10.54, 38.55], [1.18, 9.02, 38.36], [-0.41, 10.78, 36.39], [1.18, 9.25, 36.19], [-0.41, 7.71, 36.01], [1.17, 9.47, 34.02], [-0.42, 7.93, 33.83], [-0.42, 0.77, 33.72], [-0.42, 8.01, 31.66], [-2.01, 6.5, 31.58], [-6.84, 5.18, 31.45], [2.78, 2.06, 40.9], [2.78, 6.27, 40.95], [1.18, 4.78, 40.64], [2.78, 6.42, 38.66], [1.19, 4.89, 38.55], [2.78, 3.37, 38.36], [1.18, 5.13, 36.39], [2.78, 3.6, 36.19], [1.18, 2.06, 36.01], [2.79, 3.82, 34.02], [1.19, 2.29, 33.86], [1.18, 6.41, 33.73], [1.21, 2.42, 31.72], [-0.4, 1.02, 31.49], [2.82, 5.18, 31.45], [4.38, 7.71, 40.9], [-3.61, 6.27, 40.95], [-5.21, 4.78, 40.64], [-3.61, 6.42, 38.66], [-5.21, 4.89, 38.55], [-3.61, 3.37, 38.36], [-5.21, 5.13, 36.39], [-3.61, 3.6, 36.19], [2.78, 7.71, 36.01], [-3.62, 3.82, 34.03], [2.78, 7.94, 33.85], [-5.2, 6.41, 33.73], [2.76, 8.07, 31.72], [1.21, 6.59, 31.5], [-3.62, 5.09, 31.38], [-0.41, 2.06, 40.9], [-0.41, 6.27, 40.95], [-2.01, 4.78, 40.64], [-0.41, 6.42, 38.66], [-2.01, 4.89, 38.55], [-0.41, 3.37, 38.36], [-2.01, 5.13, 36.39], [-0.41, 3.6, 36.19], [-2.01, 2.06, 36.01], [-0.41, 3.82, 34.03], [-2.01, 2.3, 33.85], [-2.01, 6.4, 33.73], [-2.01, 2.43, 31.7], [4.37, 6.68, 31.49], [-0.39, 5.09, 31.39]], "relaxed_positions_A": [[-2.0, 8.07, 7.72], [-4.0, 6.88, 7.05], [-4.0, 5.66, 9.21], [5.99, 4.25, 9.31], [-2.0, 8.46, 11.3], [-4.0, 7.04, 11.27], [-3.99, 5.65, 13.28], [5.99, 4.24, 13.28], [-2.0, 8.47, 15.28], [-3.99, 7.06, 15.28], [-3.99, 5.65, 17.28], [5.99, 4.24, 17.28], [-2.0, 8.47, 19.28], [-3.99, 7.06, 19.28], [-3.99, 5.65, 21.27], [5.99, 4.24, 21.27], [-2.0, 8.47, 23.27], [-3.99, 7.06, 23.27], [-4.03, 5.63, 25.21], [-2.0, 9.94, 25.25], [-2.0, 8.49, 27.2], [-4.08, 7.2, 27.05], [-3.82, 6.22, 29.18], [-2.0, 8.62, 29.65], [1.99, 2.42, 7.72], [-0.01, 1.23, 7.05], [-0.0, 0.01, 9.21], [1.99, 4.25, 9.31], [2.0, 2.81, 11.3], [-0.0, 1.39, 11.27], [0.0, 0.0, 13.28], [2.0, 4.24, 13.28], [2.0, 2.82, 15.28], [0.0, 1.41, 15.28], [0.0, 0.0, 17.28], [2.0, 4.24, 17.28], [2.0, 2.82, 19.28], [0.0, 1.41, 19.28], [0.0, 0.0, 21.27], [2.0, 4.24, 21.27], [2.0, 2.82, 23.27], [0.0, 1.41, 23.27], [7.99, 5.67, 25.28], [2.0, 4.24, 25.3], [1.86, 2.89, 27.36], [-0.07, 1.41, 27.29], [7.52, 5.87, 29.39], [1.58, 3.93, 29.57], [1.99, 8.07, 7.72], [-0.01, 6.88, 7.05], [-0.0, 5.66, 9.21], [-6.0, 4.25, 9.31], [2.0, 8.46, 11.3], [-0.0, 7.04, 11.27], [0.0, 5.65, 13.28], [-5.99, 4.24, 13.28], [2.0, 8.47, 15.28], [0.0, 7.06, 15.28], [0.0, 5.65, 17.28], [2.0, 9.89, 17.28], [2.0, 8.47, 19.28], [0.0, 7.06, 19.28], [0.0, 5.65, 21.27], [2.0, 9.89, 21.27], [2.0, 8.47, 23.27], [0.0, 7.06, 23.27], [0.03, 5.63, 25.21], [2.0, 9.89, 25.3], [2.13, 8.54, 27.36], [0.08, 7.2, 27.05], [-0.17, 6.22, 29.18], [2.41, 9.58, 29.57], [-2.0, 2.42, 7.72], [3.99, 6.88, 7.05], [3.99, 5.66, 9.21], [-2.0, 4.25, 9.31], [-2.0, 2.81, 11.3], [3.99, 7.04, 11.27], [3.99, 5.65, 13.28], [-2.0, 4.24, 13.28], [-2.0, 2.82, 15.28], [3.99, 7.06, 15.28], [3.99, 5.65, 17.28], [-2.0, 4.24, 17.28], [-2.0, 2.82, 19.28], [3.99, 7.06, 19.28], [3.99, 5.65, 21.27], [-2.0, 4.24, 21.27], [-2.0, 2.82, 23.27], [3.99, 7.06, 23.27], [3.99, 5.67, 25.28], [-2.0, 4.28, 25.28], [-2.0, 2.9, 27.31], [4.06, 7.06, 27.29], [4.45, 5.87, 29.39], [-2.0, 3.93, 29.56], [-2.0, 7.56, 40.9], [5.99, 6.12, 40.95], [4.39, 4.63, 40.65], [5.99, 6.27, 38.66], [4.39, 4.74, 38.55], [-2.01, 8.87, 38.37], [4.39, 4.98, 36.39], [-2.01, 9.1, 36.2], [-3.6, 7.56, 36.01], [-2.01, 9.34, 34.01], [-3.6, 7.79, 33.84], [4.4, 6.28, 33.72], [-3.58, 7.86, 31.67], [-5.27, 6.49, 31.54], [5.99, 4.98, 31.34], [1.19, 7.56, 40.9], [-6.8, 6.12, 40.95], [-0.41, 10.28, 40.65], [-6.8, 6.27, 38.66], [-0.41, 10.39, 38.55], [1.19, 8.87, 38.37], [-0.41, 10.63, 36.39], [1.19, 9.1, 36.2], [-0.41, 7.56, 36.01], [1.18, 9.33, 34.05], [-0.41, 7.79, 33.84], [-0.42, 0.63, 33.72], [-0.43, 7.86, 31.67], [-2.0, 6.38, 31.63], [-6.88, 5.04, 31.43], [2.79, 1.91, 40.9], [2.79, 6.12, 40.95], [1.19, 4.63, 40.65], [2.79, 6.27, 38.66], [1.19, 4.74, 38.55], [2.79, 3.22, 38.37], [1.19, 4.98, 36.39], [2.79, 3.45, 36.2], [1.19, 1.91, 36.01], [2.8, 3.68, 34.05], [1.19, 2.16, 33.84], [1.19, 6.26, 33.72], [1.21, 2.32, 31.71], [-0.42, 0.94, 31.53], [2.87, 5.04, 31.43], [4.39, 7.56, 40.9], [-3.6, 6.12, 40.95], [-5.2, 4.63, 40.65], [-3.6, 6.27, 38.66], [-5.2, 4.74, 38.55], [-3.6, 3.22, 38.37], [-5.2, 4.98, 36.39], [-3.6, 3.45, 36.2], [2.79, 7.56, 36.01], [-3.61, 3.69, 34.05], [2.79, 7.8, 33.84], [-5.21, 6.26, 33.72], [2.77, 7.97, 31.71], [1.26, 6.49, 31.54], [-3.65, 4.96, 31.37], [-0.41, 1.91, 40.9], [-0.41, 6.12, 40.95], [-2.01, 4.63, 40.65], [-0.4, 6.27, 38.66], [-2.0, 4.74, 38.55], [-0.41, 3.22, 38.37], [-2.01, 4.98, 36.39], [-0.41, 3.45, 36.2], [-2.01, 1.91, 36.01], [-0.4, 3.69, 34.05], [-2.01, 2.17, 33.85], [-2.01, 6.24, 33.73], [-2.01, 2.33, 31.72], [4.4, 6.59, 31.53], [-0.36, 4.96, 31.37]], "largest_force_eV_per_A": 0.055}, "notes_on_the_results": {"warnings": ["The joined cell has rearranged, moving an atom of As in GaAs by 1.3 Å, and another search could end elsewhere.", "The crystals have begun to react or mix, and the values include that. These atoms have lost at least half of their shortest bonds to their own crystal, and are bonded to the other: 2 Ga of GaAs (from As to C)."]}, "run_times": ["structure search with the learned potential PET-MAD and D3 (171 atoms): 349 s on 16 vCPUs (AMD EPYC).", "r²SCAN+rVV10 potentials and edges of a bulk crystal in our DFT code (2 atoms): 9 s on 16 vCPUs (Intel Xeon).", "HSE06 band edges of a bulk crystal in our DFT code (2 atoms): 11 s on 16 vCPUs (Intel Xeon).", "r²SCAN+rVV10 relaxation of a slab in our DFT code, 3 runs (75 to 171 atoms): 63 to 652 s each on 16 vCPUs (AMD EPYC).", "r²SCAN+rVV10 single point of a slab in our DFT code (171 atoms): 330 s on 60 vCPUs (Intel Xeon).", "r²SCAN+rVV10 single point of a slab in our DFT code, 2 runs (75 to 96 atoms): 30 to 171 s each on 16 vCPUs (AMD EPYC)."]}